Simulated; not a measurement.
{"formula": "Ta4ZnSi", "space_group": "I422", "property": "plasma frequency and Fermi velocity", "method": {"name": "r²SCAN", "program": "The DFT code and BoltzTraP2 26.3.1", "known_error": "In our tests on 28 metals, its plasma frequencies missed the measured ones by 13% in the median and were mostly too high, most of all in the magnets Fe and FeSn, at 1.7 and 2.6 times the measured."}, "notes": ["BoltzTraP2 interpolated the bands from 196 irreducible k-points. The sums over the Fermi surface are at 300 K, without spin–orbit coupling. The plasma frequency is Drude's, unscreened. All electrons are taken to have one mean free path λ, which isn't calculated. Correlations that make electrons heavier are left out."], "structure": {"cell": {"a": 6.225, "c": 5.028}, "sites": [["Ta", "8j", 0.1587, 0.6587, 0.25], ["Zn", "2a", 0, 0, 0], ["Si", "2b", 0, 0, 0.5]], "relaxed_in": "r²SCAN", "starting_structure": "a guess, made by putting other elements into another crystal's structure, and relaxing or resizing it with learned potentials"}, "values": {"plasma_frequency_eV": 3.96, "rms_fermi_velocity_1e5_m_per_s": 4.33, "resistivity_times_mean_free_path_1e-16_ohm_m2": 13.9, "lowest_plasma_frequency_eV": 3.29, "highest_plasma_frequency_eV": 5.03, "resistivity_times_mean_free_path_along_best_axis_1e-16_ohm_m2": 9.34, "resistivity_times_mean_free_path_along_worst_axis_1e-16_ohm_m2": 18.5}, "ground_state": {"method": "r²SCAN", "program": "dft", "energy_above_hull_meV_per_atom": 12, "magnetic_order": "none"}, "notes_on_the_results": {"notes": ["The plasma frequency is 3.29 eV in the ab plane and 5.03 along c, with a root mean square of 3.96. On their own k-mesh, these sums have 0.52 states per eV and atom at the Fermi level.", "The resistivity times λ is 18.5 × 10⁻¹⁶ Ω m² in the ab plane and 9.34 along c, with a harmonic mean of 13.9."]}, "run_times": {"this_property": ["r²SCAN single point with band energies, 3 runs (6 atoms, 8×8×8 k-mesh): from 13 s (bands at 75 k-points) to 31 s (bands at 320 k-points) on 4 vCPUs (AMD EPYC), summing to 60 s.", "BoltzTraP2, band interpolation and Boltzmann transport, 2 runs (6 atoms, 4 bands): 4 s (75 irreducible k-points) and 4 s (196 irreducible k-points) on 4 vCPUs (AMD EPYC).", "Together these used 4.5 vCPU-minutes."]}}